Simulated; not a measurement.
{"formula": "K3P2", "space_group": "C2/c", "property": "band gap", "method": {"name": "HSE06, without phonons or spin–orbit coupling", "program": "dft", "known_error": "We have no test on such magnets, and in our tests on 44 magnetic insulators of 3d metals HSE06 missed the measured gap by 0.7 eV on average."}, "notes": ["Coordinates of k are in the reciprocal axes of the conventional cell."], "caution": "The crystal's structure or ground state is in some doubt; see the notes after the results.", "values": {"band_gap_eV": 0.07, "gap_type": "direct", "valence_top_at": "zone-boundary point k = (0, 1, 0)", "conduction_bottom_at": "zone-boundary point k = (0, 1, 0)", "least_direct_gap_eV": 0.07, "sizes_of_the_largest_moments_within_atomic_spheres_μB": {"P": 0.15}}, "structure": {"cell": {"a": 8.426, "b": 8.517, "c": 8.439, "beta": 104.31}, "sites": [["K", "4e", 0, 0.1671, 0.25], ["K", "8f", 0.2163, 0.4582, 0.9855], ["P", "8f", 0.0827, 0.22, 0.6696]], "relaxed_in": "r²SCAN+rVV10", "starting_structure": "a guess, made by putting other elements into a structure that a learned potential had relaxed, and scaling its cell"}, "ground_state": {"method": "r²SCAN+rVV10", "program": "dft", "energy_above_hull_meV_per_atom": 39, "band_gap_eV": 0.0, "magnetic_order": "ferromagnetic", "kind_of_order_is_decided_in_this_method": false}, "notes_on_the_results": {"notes": ["Both edges belong to the minority spin.", "The remaining notes are on the crystal's structure and ground state.", "The magnetic order is undecided, since a rougher run with opposed spins, which are slight within the atomic spheres, ended near or below parallel spins and wasn't followed up. DFT often gives a metal weak moments that the real one lacks, so this one's may not be real."]}, "run_times": {"this_property": ["HSE06 single point with band energies, 3 runs (10 atoms, 50 k-points, spin-polarised): from 46 s (bands at 5 k-points) to 54 s (bands at 11 k-points) on 16 vCPUs (Intel Xeon), summing to 2.5 min."]}}